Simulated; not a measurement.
{"material": "Fm-3m Al(111) on Fm-3m Cs₂SnCl₆(111)", "family": "metals on semiconductors and insulators", "design": {"substrate": "Cs2SnCl6", "film": "Al", "fit": 1}, "method": "One abrupt interface between two stoichiometric slabs in vacuum, at 0 K, with the film strained to the substrate. Indices are on the axes of each space group's standard setting. Each crystal was relaxed beforehand in r²SCAN+rVV10 in VASP. The learned potential PET-MAD ranked its faces and endings, and with D3 chose the arrangement, and but for magnetic metals and some other magnets set the film's thinning and inner displacements and each slab's far face, which DFT holds as they are. r²SCAN+rVV10 in our DFT code (PAW, 480 eV, dipole correction) relaxed up to 6 Å on each side of the interface, and the same atoms of each slab alone, for up to three pairs of endings. The values are those of the pair with the highest work of separation less the cost of its two cuts, which is the potential's less what the bare slabs gain in DFT. Band edges are those of the unstrained bulk crystals in HSE06, plus any spin–orbit shift from r²SCAN in VASP, lined up by the atoms' potentials in each slab's middle, and followed to the interface along any field there.", "check_against_measurements": {"summary": "The barriers were compared with published measurements on 249 pairs, whatever face was measured and with a pair's two barriers related by its measured gap, and were 0.45 eV off for electrons and 0.53 for holes (root mean square), with the largest misses on wide gaps. Their differences between two substrates under one metal beat predicting none, though for electrons only narrowly without the gaps of over 5 eV, but those between two metals on one substrate didn't: they were 0.44 eV off against 0.38, though 70% of those measured at 0.2 eV or more had the right sign. The works were compared with those of 62 pairs, mostly from liquid drops on ceramics or glass and then raised by 28% (the median by which the solid metals' calculated surface energies exceed their liquids' measured surface tensions), and were 0.76 J/m² too high on average, most of all on nitrides, SiC and diamond, and their differences were worse than predicting none (1.04 against 0.54 J/m²). The dipole is unchecked. Where two metals' barriers were calculated to differ by 0.65 eV or more, the measured difference was typically a third of that, so a ranking of metals is the calculation's, and may not hold in real contacts. The 25 electron barriers that were calculated at 0.6 eV or less, with 1.5 eV or more for holes, were 0.5 eV too low on average. About a fifth of the library was added after this comparison: most of its magnets, ordered alloys and semimetals, every crystal of over 24 atoms, and those with Pr, Nd or a noble gas. Eleven electron barriers with those metals, seven of them Cr's, were then 0.77 eV off, or 0.43 without Cr on BN, which was 2.2 eV too low. Three more were stopped unfinished.", "properties": {"electron barrier": {"bar": "missed, with an error in a change of substrate of 0.63 eV, against a bar of 0.40 and 1.31 for predicting no change", "least_change_taken_as_resolved": "0.65 eV"}, "hole barrier": {"bar": "missed, with an error in a change of substrate of 0.80 eV, against a bar of 0.40 and 1.71 for predicting no change", "least_change_taken_as_resolved": "0.8 eV"}}, "failed": {"a barrier's change between two metals on one substrate": "an error of 0.44 eV, against a bar of 0.40 and 0.38 for predicting no change", "work of separation": "an error in a change of 1.04 J/m², against a bar of 0.45 and 0.54 for predicting no change"}}, "known_limit": "Against measurements of liquid metals on crystals with a gap, this method's works of separation did worse than predicting no change. They are those of ideal, clean faces, and can be many times the measured ones, above all on diamond, SiC and nitrides. Our DFT code often warns that a k-mesh, which is shifted off Γ, lacks the crystal's symmetry. For 107 bulk crystals with that warning, the HSE06 gaps were within 0.1 eV of VASP's. Its effect on the slabs is untested.", "warnings": ["Nothing tests how far the two crystals would react in time, or whether this interface could be grown. Other faces, endings or oxygen contents can give very different values."], "caution": "Some of these results are doubtful; see the notes after them.", "substrate": {"formula": "Cs2SnCl6", "space_group": "Fm-3m", "lattice_lengths_A": [10.288, 10.288, 10.288], "face": "(111)", "cells_in_the_ending": 1, "outer_planes_before_relaxing": "CsCl₃, Sn at 1.5 Å, CsCl₃ at 2.9 Å", "on_the_relaxed_bare_face": "each element's outermost atom lies at a depth of 0.0 Å for Cl, 0.0 Å for Cs and 1.4 Å for Sn", "hse06_gap_eV": 3.92, "r2scan_rvv10_gap_without_spin_orbit_coupling_eV": 3.06, "spin_orbit_coupling_included": true, "bare_ionisation_energy_eV": 7.66, "bare_electron_affinity_eV": 3.74}, "film": {"formula": "Al", "space_group": "Fm-3m", "lattice_lengths_A": [3.978, 3.978, 3.978], "face": "(111)", "cells_in_the_ending": 1, "outer_planes_before_relaxing": "Al, Al at 2.3 Å", "note": "The lattice lengths are the unstrained crystal's, and the bare levels the strained film's.", "bare_work_function_eV": 4.05}, "fit": "7 cells of Al(111) on 1 of Cs₂SnCl₆(111), with [12-3] along [10-1], in 45.8 Å² and 78 atoms; the film is strained by −2.2% and −2.2% in the plane and +1.9% along its normal", "values": {"electron_barrier_eV": 0.27, "hole_barrier_eV": 3.65, "work_of_separation_J_per_m2": 0.68, "shortest_distance_across_A": 2.26, "interface_dipole_eV": 0.04}, "standard_errors": {"electron_barrier_eV": 0.2, "hole_barrier_eV": 0.2, "interface_dipole_eV": 0.2}, "definitions": {"electron_barrier_eV": "The substrate's conduction edge less the Fermi level.", "hole_barrier_eV": "The Fermi level less the substrate's valence edge.", "work_of_separation_J_per_m2": "The energy to part the interface into two relaxed slabs, with the film still strained.", "shortest_distance_across_A": "The shortest distance between an atom of the substrate and one of the film.", "interface_dipole_eV": "How far joining raises the film's levels against the substrate's, from where a common vacuum level puts them.", "standard_errors": "Rough allowances for tied endings, a field in a slab, charge in r²SCAN's bands or a semimetal's gap on the k-mesh. They aren't statistical, and leave out the method's own error."}, "search": ["the learned potential PET-MAD, with D3's dispersion, relaxed 32 placings, and has a work of separation of 0.85 J/m² for this one", "Cs₂SnCl₆ ends, before relaxing and in one cell of its face, in CsCl₃, Sn at 1.5 Å, CsCl₃ at 2.9 Å"], "other_endings": [], "bonding": "shortest distance across 2.26 Å (Al–Cl, the film's atom first); contacts within 1.17 times their covalent radii and 0.7 Å of both atoms' shortest: Al–Cl 6.5 per nm² at 2.26 Å", "structure": {"cell_A": [[7.274, 0.0, 0.0], [-3.637, 6.3, 0.0], [0.0, 0.0, 50.4]], "symbols": "Cs Cl Cl Cl Sn Cl Cl Cl Cs Cs Cl Cl Cl Sn Cl Cl Cl Cs Cs Cl Cl Cl Sn Cl Cl Cl Cs Cs Cl Cl Cl Sn Cl Cl Cl Cs Al Al Al Al Al Al Al Al Al Al Al Al Al Al Al Al Al Al Al Al Al Al Al Al Al Al Al Al Al Al Al Al Al Al Al Al Al Al Al Al Al Al", "substrate_atoms": 36, "positions_from_the_learned_potential_A": [[-0.0, 4.2, 6.96], [5.53, 1.0, 6.98], [3.63, 4.29, 6.97], [1.73, 1.01, 6.98], [7.27, 0.0, 8.38], [-1.91, 5.3, 9.81], [-0.0, 2.0, 9.81], [1.91, 5.3, 9.81], [3.64, 2.1, 9.91], [-0.0, 0.0, 12.88], [1.9, 3.1, 12.95], [3.64, 0.1, 12.95], [5.37, 3.1, 12.95], [3.64, 2.1, 14.37], [5.37, 1.1, 15.78], [3.64, 4.1, 15.78], [1.9, 1.1, 15.78], [-0.0, 4.2, 15.85], [3.64, 2.1, 18.82], [-1.73, 5.2, 18.89], [-0.0, 2.2, 18.89], [1.73, 5.2, 18.89], [0.0, 4.2, 20.31], [1.73, 3.2, 21.72], [-0.0, 6.2, 21.72], [-1.73, 3.2, 21.72], [-0.0, 0.0, 21.79], [0.02, 4.22, 24.65], [5.48, 1.06, 24.94], [3.62, 4.24, 24.92], [1.8, 1.05, 24.93], [0.0, 0.01, 26.35], [-1.95, 4.83, 28.96], [0.47, 2.26, 28.9], [1.5, 5.65, 28.97], [3.64, 2.14, 27.69], [1.05, 1.23, 43.44], [-2.07, 6.03, 41.08], [2.61, 0.94, 38.74], [1.05, 1.24, 36.4], [-2.06, 6.01, 34.09], [2.63, 0.88, 31.83], [-1.03, 3.03, 43.44], [-0.51, 1.53, 41.08], [0.53, 2.74, 38.74], [-1.03, 3.04, 36.4], [-0.5, 1.55, 34.09], [0.56, 2.67, 31.1], [5.73, 0.33, 43.44], [2.61, 5.13, 41.08], [0.01, 0.04, 38.74], [5.72, 0.34, 36.4], [2.58, 5.13, 34.09], [0.01, 0.04, 31.88], [4.17, 4.83, 43.44], [4.69, 3.33, 41.08], [-1.55, 4.54, 38.74], [4.17, 4.84, 36.4], [4.71, 3.35, 34.08], [-1.6, 4.54, 31.15], [3.65, 2.13, 43.44], [4.17, 0.63, 41.08], [5.21, 1.84, 38.74], [3.65, 2.14, 36.4], [4.17, 0.61, 34.08], [5.25, 1.89, 31.83], [-0.51, 5.73, 43.44], [0.01, 4.23, 41.08], [1.05, 5.44, 38.74], [-0.51, 5.74, 36.4], [0.01, 4.23, 33.92], [1.08, 5.47, 31.16], [1.57, 3.93, 43.44], [2.09, 2.43, 41.08], [3.13, 3.64, 38.74], [1.57, 3.94, 36.4], [2.07, 2.44, 34.08], [3.06, 3.64, 31.83]], "relaxed_positions_A": [[-0.0, 4.2, 6.96], [5.53, 1.0, 6.98], [3.63, 4.29, 6.97], [1.73, 1.01, 6.98], [7.27, 0.0, 8.38], [-1.91, 5.3, 9.81], [-0.0, 2.0, 9.81], [1.91, 5.3, 9.81], [3.64, 2.1, 9.91], [0.0, 0.0, 12.88], [1.9, 3.1, 12.95], [3.64, 0.1, 12.95], [5.37, 3.1, 12.95], [3.64, 2.1, 14.37], [5.37, 1.1, 15.78], [3.64, 4.1, 15.78], [1.9, 1.1, 15.78], [0.0, 4.2, 15.85], [3.64, 2.1, 18.82], [-1.73, 5.2, 18.89], [0.0, 2.2, 18.89], [1.73, 5.2, 18.89], [0.0, 4.2, 20.31], [1.73, 3.2, 21.72], [0.0, 6.2, 21.72], [-1.73, 3.2, 21.72], [0.0, 0.0, 21.79], [0.01, 4.21, 24.71], [5.49, 1.06, 24.94], [3.64, 4.24, 24.92], [1.81, 1.04, 24.93], [0.01, 0.01, 26.38], [-1.94, 4.84, 28.94], [0.45, 2.24, 28.88], [1.5, 5.6, 28.9], [3.65, 2.13, 27.74], [1.05, 1.23, 43.37], [-2.07, 6.04, 41.02], [2.6, 0.94, 38.68], [1.04, 1.24, 36.34], [-2.06, 6.01, 34.02], [2.63, 0.88, 31.74], [-1.03, 3.03, 43.37], [-0.51, 1.54, 41.02], [0.52, 2.74, 38.68], [-1.03, 3.04, 36.34], [-0.5, 1.57, 34.02], [0.54, 2.67, 31.1], [5.72, 0.33, 43.37], [2.61, 5.14, 41.02], [0.01, 0.04, 38.68], [5.72, 0.34, 36.34], [2.57, 5.15, 34.02], [0.01, 0.03, 31.78], [4.16, 4.83, 43.37], [4.69, 3.34, 41.02], [-1.55, 4.54, 38.68], [4.16, 4.84, 36.34], [4.7, 3.35, 34.0], [-1.59, 4.53, 31.15], [3.65, 2.13, 43.37], [4.17, 0.64, 41.02], [5.2, 1.84, 38.68], [3.64, 2.14, 36.34], [4.17, 0.63, 34.02], [5.23, 1.86, 31.73], [-0.51, 5.73, 43.37], [0.01, 4.24, 41.02], [1.04, 5.44, 38.68], [-0.51, 5.74, 36.34], [0.01, 4.24, 33.83], [1.08, 5.47, 31.12], [1.57, 3.93, 43.37], [2.09, 2.44, 41.02], [3.12, 3.64, 38.68], [1.56, 3.94, 36.34], [2.06, 2.44, 34.01], [3.07, 3.63, 31.74]], "largest_force_eV_per_A": 0.016}, "notes_on_the_results": {"warnings": ["The Fermi level has reached r²SCAN's own conduction band, whose carriers hold it back, so the barriers are less sure. The edges are read just behind the relaxed atoms.", "The joined cell has rearranged, moving an atom of Cl in Cs₂SnCl₆ by 1.4 Å, and another search could end elsewhere.", "The crystals have begun to react or mix, and the values include that. These atoms have lost at least half of their shortest bonds to their own crystal, and are bonded to the other: 3 Cl of Cs₂SnCl₆ (from Sn to Al)."]}, "run_times": ["structure search with the learned potential PET-MAD and D3 (78 atoms): 140 s on 16 vCPUs (AMD EPYC).", "r²SCAN+rVV10 potentials and edges of a bulk crystal in our DFT code (9 atoms): 6 s on 16 vCPUs (AMD EPYC).", "HSE06 band edges of a bulk crystal in our DFT code (9 atoms): 10 s on 16 vCPUs (AMD EPYC).", "r²SCAN+rVV10 relaxation of a slab in our DFT code, 3 runs (36 to 78 atoms): 40 to 367 s each on 16 vCPUs (AMD EPYC, Intel Xeon).", "r²SCAN+rVV10 single point of a slab in our DFT code, 3 runs (36 to 78 atoms): 46 to 218 s each on 16 vCPUs (AMD EPYC, Intel Xeon)."]}